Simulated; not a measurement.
{"film": "amorphous In–Ga–Zn oxide (In:Ga:Zn = 2:2:1)", "defect": "one added F", "method": "Plane-wave PAW DFT in our DFT code, at the one k-point (¼, ¼, ¼) and at the film's own fixed lattice. r²SCAN found the structures, with the middle of a smooth cutoff at 330 eV in the searches and then at 540 eV. HSE06, DD-PBE0 and HISS are single points at those structures, at 510 eV. DD-PBE0 has 1/ε∞ = 0.278 of exact exchange, by the film's calculated ε∞, and HISS is a double range-separated hybrid. An even number of electrons was relaxed without spin, and then tested for a lower magnetic state in r²SCAN, but not in the hybrids. \"HSE06, relaxed\" is no single point, but has each structure converged again in HSE06. At each charge DFT relaxed starting structures about the site. Where a first round of those gave a form of the wanted sort, with an even number of electrons, a learned potential proposed more. The lowest form of that sort was taken, which needn't be the lowest in the cell. Where hops were searched, it then settled, step by step, into any lower minimum that it reaches with its charge kept, either over less than 0.2 eV or, if that minimum is no hop away, by a way no higher than its lowest hop. The film wasn't annealed about it. Only the ion F⁻ was searched, between the film's atoms or in the place of an O that it pushes out. The first starts lay within about 3.5 Å of the chosen O, and were followed wherever they relaxed to. A hop moves the defect by over 1.5 Å, or changes which anions are bonded to each other. It keeps its charge all the way, and in r²SCAN has a barrier back of at least 0.15 eV. Ways on which the charge leaves for a band weren't aimed at, and don't count. A move of under 2.5 Å counts only if the ion both loses a metal and gains one. Changing places with an O was hardly searched. A hop may only cross the void that it's in, and leaving that can take several times as much, so the lowest doesn't show how mobile it is. A hop's barrier is r²SCAN's highest saddle over the start, with no zero-point energy or correction for images. Where it has several, those within 0.1 eV of that one were tested too, and some lower ones, as where its prefactor is large. Its rate adds the waiting time over any of them that lengthens the wait by a quarter or more in some method. An untested one may still be the slowest. A rate is along that one way, and counts no time in any minimum but the start. A hop's end may fall further. A single hop may be undone, so these aren't the activation energies of diffusion. Rates are from harmonic transition-state theory with quantum modes and no thermal expansion, times Skodje and Truhlar's tunnelling factor for a parabolic barrier. A prefactor is one saddle's rate divided by exp(−barrier/kT), so it includes the zero-point energy, which the barrier leaves out. Every method's rate has r²SCAN's prefactor, in which any other mode within 15 cm⁻¹ of zero counts as 15. A hop is a site's lowest of its sort in r²SCAN, even where the defect would sooner ionise. A site has no value where none of that sort was converged, and may have none where its search suggests a lower one, so those that have one needn't be typical. Nor has it one in a method in which the hop is shallow, with a filled level at its start or a counted saddle over the conduction edge or within 0.3 eV of it. Of a site's hops that end with the same sort of bonds among anions, only the lowest counts, and none does where a lower way was left unjoined. Two sites that lead to one form and hop count once. Each quantity is over the sites that have it in all the methods shown, if there are at least four, and a method that lacks over a fifth of its sites isn't shown. Any groups are by the metals about the defect's anion at the start.", "film's_making": "The film is modelled by 8 cubic, periodic and stoichiometric cells of 168 atoms, with no surface and no hydrogen of their own. A learned potential cooled each from a melt, at 10 K/ps from 1,900 to 700 K, at no pressure. r²SCAN relaxed the cells to zero pressure, though a cube keeps a shear stress of about 1 GPa, and aged them: it put a vacancy (neutral, and +2) or a proton at each O, or a hydride beside each metal atom, relaxed, undid that and relaxed again, and kept any form that was over 0.04 eV lower with no O–O or metal–metal bond. A wider search can still find lower ones. A sputtered or ALD film isn't made so, and its structure may differ.", "known_errors": {"hops": "At 14 sites of seven such defects in two compositions, r²SCAN's search was repeated with about twice the starts and paths. Two, of F and Cl in an O's place, found lower starts and hadn't ended. Of the others' 14 lowest barriers, eight stayed within 0.05 eV, and six fell, by 3 to 23%, so a lower hop is often missed. Converged again in cells four times as large, in r²SCAN at the lower cutoff, 13 barriers moved by 0.06 eV (root mean square; 4% of their mean), and one of them by about 20%. Another, which moves 26 atoms, didn't converge there. At the same structures, 94 r²SCAN barriers, none of them O₂'s, differed in VASP by 0.05 eV (root mean square; 4% of their mean), and the oxide ion's by 9%. Against the RPA at the same structures, 131 barriers of F, Cl, N₂ and the oxide ion differed by 8% in r²SCAN, 4% in HSE06, 5% in DD-PBE0 and 14% in HISS (root mean squares, over their mean of 1.3 eV). These defects' prefactors weren't tested, and nor was the harmonic approximation."}, "lab_check": {"hops": "We know of no measured barrier or rate that is surely this defect's, so these values are unchecked."}, "density_g/cm³": 5.88, "sites": "16 in 8 cells, each an O that was chosen at random, apart from its cell's others", "sites_at_which_a_hop_was_found,_by_charge": {"−1": 16}, "the barrier of the lowest hop found at charge −1 (F moves to another place), in eV": {"sites": 14, "mean": {"r²SCAN": 0.8, "HSE06": 0.81, "DD-PBE0": 0.82, "HISS": 0.89, "HSE06, relaxed": 0.82}, "standard_deviation": {"r²SCAN": 0.46, "HSE06": 0.48, "DD-PBE0": 0.48, "HISS": 0.52, "HSE06, relaxed": 0.48}, "least": {"r²SCAN": 0.21, "HSE06": 0.24, "DD-PBE0": 0.26, "HISS": 0.33, "HSE06, relaxed": 0.25}, "most": {"r²SCAN": 1.73, "HSE06": 1.7, "DD-PBE0": 1.73, "HISS": 1.99, "HSE06, relaxed": 1.71}, "HSE06's_mean_by_the_metals": {"In2": "0.62 at 3 sites", "In2Zn": "1.27 at 4 sites", "In3": "0.78 at 4 sites"}}, "log10 of the rate per second of the lowest hop found at charge −1 (F moves to another place), at 100 °C": {"sites": 13, "mean": {"r²SCAN": 1.7, "HSE06": 1.7, "DD-PBE0": 1.5, "HISS": 0.4, "HSE06, relaxed": 1.6}, "standard_deviation": {"r²SCAN": 6.3, "HSE06": 6.5, "DD-PBE0": 6.6, "HISS": 7.2, "HSE06, relaxed": 6.6}}, "log10 of the rate per second of the lowest hop found at charge −1 (F moves to another place), at 250 °C": {"sites": 13, "mean": {"r²SCAN": 4.9, "HSE06": 4.8, "DD-PBE0": 4.7, "HISS": 4.0, "HSE06, relaxed": 4.8}, "standard_deviation": {"r²SCAN": 4.5, "HSE06": 4.6, "DD-PBE0": 4.7, "HISS": 5.1, "HSE06, relaxed": 4.7}}, "log10 of the rate per second of the lowest hop found at charge −1 (F moves to another place), at 400 °C": {"sites": 13, "mean": {"r²SCAN": 6.6, "HSE06": 6.6, "DD-PBE0": 6.5, "HISS": 5.9, "HSE06, relaxed": 6.6}, "standard_deviation": {"r²SCAN": 3.5, "HSE06": 3.6, "DD-PBE0": 3.6, "HISS": 3.9, "HSE06, relaxed": 3.6}}}